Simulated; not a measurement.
{"formula": "SrMoO3(SeO3)", "space_group": "P-1", "property": "orbital make-up of the electronic states", "method": {"name": "r²SCAN, with Löwdin's projections of the states", "program": "our DFT code", "known_error": "In our tests on 61 crystals, our DFT code and VASP agreed within 0.05 eV on a centre and 1 point on a share nine times in ten, but another choice of orbitals often changes a share by 10 to 60% of itself, and typically moves a centre by 0.1 eV, or by 0.3 for an early metal's d and 0.7 for a metal's p."}, "notes": ["Our DFT code projects the states on free atoms' orbitals, made orthogonal by Löwdin's method, and our own script averages over energy, so counts and shares are approximate.", "A shell's centre is the mean energy of the middle 80% of its filled states, over all its element's atoms, and its marks are the means around their 10% and 90% points. Its count includes its share of the bonds, so a formally empty shell has one too.", "What a shell has below the lowest energy that is counted, as in the 2s bands of N, O and F, is left out, so its count can be short.", "Energies are from the valence-band top, and states are counted down to −12 eV. A shell may have gaps between its marks, so its centre is a mean and needn't be a level. Weight in a distant band can pull a mark far out, and the centre too.", "The shares of the highest filled and the lowest empty state are means over any states that are degenerate with them. Those within 0.3 eV can differ, since a flatter band nearby can outweigh that state.", "The rest of the states lies in shells that aren't named, such as most elements' outer s, or in no orbital, as between the atoms. Most metals' empty p shells aren't projected on, so their neighbours' counts and shares take in part of that weight.", "The empty d shell of Sr is projected on for the shares, and not for the counts.", "The d shell of Sr is wide enough to take in part of the neighbours' states, so its weight in the filled states can be too high.", "These states are calculated without spin–orbit coupling, which would split Se 4p.", "The remaining notes are on the crystal's structure and ground state.", "The gap in r²SCAN is typically 20 to 30% too narrow, by our tests."], "structure": {"cell": {"a": 6.861, "b": 7.229, "c": 10.826, "alpha": 80.73, "beta": 78.49, "gamma": 89.42}, "sites": [["Sr", "2i", 0.1571, 0.2111, 0.1537], ["Sr", "2i", 0.2606, 0.3604, 0.488], ["Mo", "2i", 0.3345, 0.0553, 0.7936], ["Mo", "2i", 0.3335, 0.5496, 0.8022], ["Se", "2i", 0.1214, 0.6918, 0.2143], ["Se", "2i", 0.2178, 0.8571, 0.528], ["O", "2i", 0.012, 0.109, 0.8051], ["O", "2i", 0.0187, 0.1817, 0.393], ["O", "2i", 0.0216, 0.4781, 0.8228], ["O", "2i", 0.0817, 0.6304, 0.3745], ["O", "2i", 0.2304, 0.7855, 0.8235], ["O", "2i", 0.2924, 0.0665, 0.9537], ["O", "2i", 0.3016, 0.0284, 0.6013], ["O", "2i", 0.3224, 0.4457, 0.9568], ["O", "2i", 0.3342, 0.6557, 0.5875], ["O", "2i", 0.3619, 0.3141, 0.7248], ["O", "2i", 0.4128, 0.3889, 0.2467], ["O", "2i", 0.4192, 0.0067, 0.2379]], "relaxed_in": "r²SCAN", "starting_structure": "a guess, made by putting other elements into another crystal's structure, and relaxing or resizing it with learned potentials"}, "values": {"filled_shells": {"Mo 4d": {"electrons_per_atom": 3.4, "centre_eV": -4.33, "lower_mark_eV": -5.8, "upper_mark_eV": -2.9}, "Se 4p": {"electrons_per_atom": 2.1, "centre_eV": -4.48, "lower_mark_eV": -6.2, "upper_mark_eV": -0.9}, "O 2p": {"electrons_per_atom": 4.9, "centre_eV": -2.53, "lower_mark_eV": -5.4, "upper_mark_eV": -0.7}}, "shares_within_0.3_eV_of_the_valence_band_top_percent": {"O 2p": 75, "Se 4p": 11, "Mo 4d": 1, "Sr 4d": 1, "the rest": 12}, "shares_within_0.3_eV_of_the_conduction_band_bottom_percent": {"Mo 4d": 63, "O 2p": 29, "Sr 4d": 2, "the rest": 5}, "shares_of_the_highest_filled_state_percent": {"O 2p": 74, "Se 4p": 12, "Mo 4d": 1, "the rest": 13}, "shares_of_the_lowest_empty_state_percent": {"Mo 4d": 65, "O 2p": 26, "Sr 4d": 2, "Se 4p": 1, "the rest": 7}}, "ground_state": {"method": "r²SCAN", "program": "our DFT code", "energy_above_hull_meV_per_atom": 0, "magnetic_order": "none"}, "run_times": {"this_property": ["Our DFT code, r²SCAN single point with density of states, 2 runs (36 atoms, 48 k-points, 432-point k-mesh for the density of states): 2.6 to 2.9 min each on 16 vCPUs (AMD EPYC).", "Of these, the runs added for the analysis of the shells (methods run: r²SCAN) used 47 vCPU-minutes.", "Of these, the runs added for the analysis of the band edges (methods run: r²SCAN) used 41 vCPU-minutes.", "A calculation may also rest on runs that weren't added for it."]}}